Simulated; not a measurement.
{"formula": "Ba3Si2P4", "space_group": "C2/c", "property": "lattice thermal conductivity", "of": {"temperature_K": 300}, "method": {"name": "the phonons' Boltzmann equation with three-phonon, four-phonon and isotope scattering, and wave-like tunnelling between branches, on forces from r²SCAN+rVV10", "program": "The DFT code, phono3py 4.13 and FourPhonon 1.3, with our own scripts for the force constants", "known_error": "In our test of r²SCAN near 300 K on 44 crystals that are bonded in three dimensions, it lay typically 13% above single crystals' measured values and 50% above polycrystals', and one in ten was off by a factor of 2."}, "notes": ["The crystal is taken as perfectly ordered, and any mixing of its elements on one kind of site, as in a solid solution, would usually lower the conductivity, and greatly if their masses differ widely.", "The conductivity is a mean over directions, for the perfect lattice as it is at 0 K, whether or not that survives to this temperature.", "The force constants were fitted to the forces in 78 randomly displaced supercells, with Born charges found by perturbation theory with r²SCAN.", "The strongest bonds set the cubic forces' share, which says little of a loosely held atom.", "The carriers' medians are weighted by the heat that each mode carries, and that of the free path needn't be the product of the other two. These medians follow whichever modes still carry the heat, so more scattering can raise them.", "Branches are counted from the lowest at each wavevector.", "The phonons' mesh has 378 wavevectors, and a listed mode's share of the heat is that of all its equivalent wavevectors together. The modes nearest Γ also stand for the longer waves that the mesh misses, so their shares, and those of the lowest frequencies, depend on the mesh.", "Tunnelling between branches is in the conductivity, and is left out of the shares of the heat and of the medians.", "An element's sites are numbered in the order in which the structure lists them.", "Wavevectors q are in the reciprocal axes of the conventional cell. After ≡ comes the shortest equivalent one."], "caution": "The crystal's structure or ground state is in some doubt; see the notes after the results.", "values": {"conductivity_W_per_m_K": 1.3, "conductivity_by_axis_W_per_m_K": {"a": 1.4, "b": 1.1, "c": 1.3}, "principal_conductivities_W_per_m_K": [1.1, 1.2, 1.6], "isotopically_pure_conductivity_W_per_m_K": 1.3, "conductivity_in_100_nm_grains_W_per_m_K": 0.95, "conductivity_by_axis_within_one_100_nm_grain_W_per_m_K": {"a": 1.0, "b": 0.8, "c": 0.86}, "frequency_below_which_heat_is_carried_in_100_nm_grains_cm-1": {"50%": 54, "90%": 166}, "percent_of_heat_by_the_lowest_three_branches_in_100_nm_grains": 44, "lattice_thermal_diffusivity_mm2_per_s": 1.0, "isochoric_heat_capacity_MJ_per_m3_K": 1.33, "heat_carriers": {"median_free_path_nm": 25, "median_speed_km_per_s": 2.1, "median_lifetime_ps": 11, "percent_of_heat_capacity_that_carries_half_the_heat": 0.49}, "frequency_below_which_heat_is_carried_cm-1": {"50%": 33, "90%": 107}, "percent_of_heat_by_frequency_cm-1": {"0 to 25": 27, "25 to 50": 35, "50 to 75": 18, "75 to 100": 8, "100 to 125": 2, "125 to 150": 1, "150 to 175": 1, "175 to 200": 1, "200 to 225": 1, "over 225": 5}, "percent_of_heat_by_branch": {"1": 18, "2": 23, "3": 18, "4": 4, "5": 6, "6": 4, "7 to 54": 27}, "modes_that_carry_the_most_heat": [{"branch": 2, "at": "q = (0, 0, 1/9)", "equivalent_wavevectors": 2, "frequency_cm-1": 13, "speed_km_per_s": 2.2, "lifetime_ps": 210, "percent_of_heat": 5.9}, {"branch": 3, "at": "q = (0, 1/3, 0)", "equivalent_wavevectors": 2, "frequency_cm-1": 30, "speed_km_per_s": 4.5, "lifetime_ps": 30, "percent_of_heat": 4.6}, {"branch": 3, "at": "q = (1/7, 0, −1/9)", "equivalent_wavevectors": 2, "frequency_cm-1": 25, "speed_km_per_s": 4.4, "lifetime_ps": 40, "percent_of_heat": 4.6}, {"branch": 3, "at": "q = (1/7, 0, 0)", "equivalent_wavevectors": 2, "frequency_cm-1": 28, "speed_km_per_s": 4.5, "lifetime_ps": 30, "percent_of_heat": 3.7}, {"branch": 2, "at": "q = (1/7, 1/3, −1/9)", "equivalent_wavevectors": 4, "frequency_cm-1": 21, "speed_km_per_s": 2.3, "lifetime_ps": 57, "percent_of_heat": 3.5}, {"branch": 1, "at": "q = (0, 0, 1/9)", "equivalent_wavevectors": 2, "frequency_cm-1": 12, "speed_km_per_s": 2.0, "lifetime_ps": 99, "percent_of_heat": 2.4}, {"branch": 1, "at": "q = (1/7, 1/3, 0)", "equivalent_wavevectors": 4, "frequency_cm-1": 21, "speed_km_per_s": 2.3, "lifetime_ps": 32, "percent_of_heat": 1.9}, {"branch": 1, "at": "q = (0, 1/3, 0)", "equivalent_wavevectors": 2, "frequency_cm-1": 14, "speed_km_per_s": 1.9, "lifetime_ps": 59, "percent_of_heat": 1.7}], "heat_capacity_weighted_anharmonic_linewidth_percent_of_frequency": 2.0, "cubic_forces_at_classical_thermal_displacements_percent_of_harmonic": 20, "four_phonon_percent_of_heat_carrying_phonons_scattering": 14, "tunnelling_percent_of_conductivity": 10}, "structure": {"cell": {"a": 9.399, "b": 16.993, "c": 7.53, "beta": 122.49}, "sites": [["Ba", "4e", 0, 0.0559, 0.25], ["Ba", "4e", 0, 0.5641, 0.25], ["Ba", "4e", 0, 0.8068, 0.25], ["Si", "8f", 0.1507, 0.3173, 0.3456], ["P", "8f", 0.2392, 0.4239, 0.256], ["P", "8f", 0.2452, 0.1982, 0.2998]], "relaxed_in": "r²SCAN+rVV10", "starting_structure": "a guess, made by putting other elements into another crystal's structure, and relaxing or resizing it with learned potentials"}, "ground_state": {"method": "r²SCAN+rVV10", "program": "dft", "energy_above_hull_meV_per_atom": 5, "magnetic_order": "none"}, "notes_on_the_results": {"notes": ["The direction of the lowest principal value lies along b.", "The conductivity would be 20% higher without four-phonon scattering, and unchanged in the relaxation-time approximation.", "Our own correction for the longest sound waves, which phono3py's mesh samples poorly, gives 15% of the conductivity.", "The grains' walls are taken to scatter every phonon. The conductivity in grains includes 0.13 W/(m K) of tunnelling, which was calculated again with the walls' scattering added to the modes' widths. The values by axis within one grain include tunnelling.", "Tunnelling isn't calculated again for the mean values without four-phonon scattering and with one isotope of each element, but is held at 0.13 W/(m K).", "By the fitted force constants, the lowest optical mode at Γ is 38 cm⁻¹, with 91% of its kinetic energy on Ba (68% on Ba3 and 13% on Ba2); and the lowest mode of the waves that double the cell, at the zone-boundary point q = (1, 0, 0) ≡ (0, 1, 0), is 32 cm⁻¹, with 95% of its kinetic energy on Ba (89% on Ba3). Under 40 cm⁻¹ the fit can be off by tens of cm⁻¹, and can hide a weak instability. A mode can be low because its atoms are heavy, so these shares needn't show which atom is held most loosely.", "A separate calculation of its harmonic spectrum, by frozen waves, found no imaginary mode at its own wavevectors.", "The remaining notes are on the crystal's structure and ground state.", "At its size, the gap in r²SCAN+rVV10 is typically 20 to 40% too narrow, by our tests, and can be under half the real one."]}, "run_times": {"this_property": ["Drawing of randomly displaced supercells: 2 s on 4 vCPUs (AMD EPYC).", "r²SCAN+rVV10 single point, 82 runs: from 9 s (54 atoms, 4 k-points) to 55 s (90 atoms, 6 k-points) on 16 vCPUs, summing to 26 min.", "r²SCAN DFPT permittivity and Born charges with their ground state (18 atoms, 48 k-points, further k-points of its own for the field's response): 57 s on 16 vCPUs (AMD EPYC).", "phono3py and FourPhonon, phonon Boltzmann transport with three-phonon scattering and randomly sampled four-phonon processes, after a fit of force constants to given forces (18 atoms, 378 three-phonon q-points): 15 min on 16 vCPUs (AMD EPYC).", "Together these used 11 vCPU-hours."]}}